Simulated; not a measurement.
{"material": "C2/m In₂Ge₂O₇(010) on C2/c MgGeO₃(110)", "family": "junctions of semiconductors and insulators", "design": {"substrate": "MgGeO3", "film": "In2Ge2O7", "fit": 1}, "method": "One abrupt interface between two stoichiometric slabs in vacuum, at 0 K, with the film strained to the substrate. Indices are on the axes of each space group's standard setting. Each crystal was relaxed beforehand in r²SCAN+rVV10 in VASP. The learned potential PET-MAD ranked its faces and endings, and with D3 chose the arrangement, and but for magnetic metals and some other magnets set the film's thinning and inner displacements and each slab's far face, which DFT holds as they are. r²SCAN+rVV10 in our DFT code (PAW, 480 eV, dipole correction) relaxed up to 6 Å on each side of the interface, and the same atoms of each slab alone, for up to three pairs of endings. The values are those of the pair with the highest work of separation less the cost of its two cuts, which is the potential's less what the bare slabs gain in DFT. Band edges are those of the unstrained bulk crystals in HSE06, plus any spin–orbit shift from r²SCAN in VASP, lined up by the atoms' potentials in each slab's middle, and followed to the interface along any field there.", "check_against_measurements": {"summary": "The valence offsets were compared with published measurements on 103 pairs, whatever face was measured, and the conduction offsets on 40, many of them derived from measured gaps. They were 0.91 and 0.93 eV off (root mean square). Half of the valence offsets were within 0.38 eV, but 19 missed by over 1 eV, and the worst by 3.9 eV. Sorted afterwards, those with a face that is said to be made neutral by a partly filled plane, or with a warning of a field, did no better than predicting no change, and those with a gap of over 6 eV were about 1.2 eV off. The work and the dipole are unchecked. About a fifth of the library was added after this comparison: most of its magnets, ordered alloys and semimetals, every crystal of over 24 atoms, and those with Pr, Nd or a noble gas.", "properties": {"valence offset": {"bar": "missed, with a mean error in a change of 0.92 eV, against a bar of 0.35 and 1.76 for predicting no change", "least_change_taken_as_resolved": "0.95 eV"}, "conduction offset": {"bar": "missed, with a mean error in a change of 0.70 eV, against a bar of 0.35 and 1.42 for predicting no change", "least_change_taken_as_resolved": "0.95 eV"}}}, "warnings": ["Nothing tests how far the two crystals would react in time, or whether this interface could be grown. Other faces, endings or oxygen contents can give very different values."], "substrate": {"formula": "MgGeO3", "space_group": "C2/c", "lattice_lengths_A": [9.559, 8.865, 5.145], "face": "(110)", "cells_in_the_ending": 1, "outer_planes_before_relaxing": "O, MgO at 0.6 Å, GeO at 1.2 Å, MgO at 1.6 Å", "on_the_relaxed_bare_face": "each element's outermost atom lies at a depth of 0.0 Å for O, 0.7 Å for Mg and 1.0 Å for Ge", "hse06_gap_eV": 4.59, "r2scan_rvv10_gap_without_spin_orbit_coupling_eV": 3.4, "spin_orbit_coupling_included": true, "bare_ionisation_energy_eV": 8.17, "bare_electron_affinity_eV": 3.58}, "film": {"formula": "In2Ge2O7", "space_group": "C2/m", "lattice_lengths_A": [6.693, 8.808, 4.938], "face": "(010)", "cells_in_the_ending": 1, "outer_planes_before_relaxing": "InO₂, Ge₂O₃ at 1.7 Å", "on_the_relaxed_bare_face": "each element's outermost atom lies at a depth of 0.0 Å for O, 0.2 Å for In and 1.4 Å for Ge", "note": "The lattice lengths are the unstrained crystal's, and the bare levels the strained film's.", "hse06_gap_eV": 3.88, "r2scan_rvv10_gap_without_spin_orbit_coupling_eV": 2.72, "spin_orbit_coupling_included": true, "bare_ionisation_energy_eV": 8.33, "bare_electron_affinity_eV": 4.46}, "fit": "2 cells of In₂Ge₂O₇(010) on 2 of MgGeO₃(110), with [001] along [001], in 66.5 Å² and 230 atoms; the film is strained by +4.7% and −1.7% in the plane and −1.2% along its normal", "values": {"valence_offset_eV": 0.23, "conduction_offset_eV": -0.48, "work_of_separation_J_per_m2": 1.15, "shortest_distance_across_A": 2.03, "interface_dipole_eV": 0.4, "alignment": "straddling (type I), with the lower conduction edge in In₂Ge₂O₇ and the higher valence edge in In₂Ge₂O₇"}, "standard_errors": {}, "definitions": {"valence_offset_eV": "The film's valence edge less the substrate's.", "conduction_offset_eV": "The film's conduction edge less the substrate's.", "work_of_separation_J_per_m2": "The energy to part the interface into two relaxed slabs, with the film still strained.", "shortest_distance_across_A": "The shortest distance between an atom of the substrate and one of the film.", "interface_dipole_eV": "How far joining raises the film's levels against the substrate's, from where a common vacuum level puts them."}, "search": ["the learned potential PET-MAD, with D3's dispersion, relaxed 32 placings, and has a work of separation of 1.12 J/m² for this one", "MgGeO₃ ends, before relaxing and in one cell of its face, in O, MgO at 0.6 Å, GeO at 1.2 Å, MgO at 1.6 Å", "In₂Ge₂O₇ ends, before relaxing and in one cell of its face, in InO₂, Ge₂O₃ at 1.7 Å"], "other_endings": [], "bonding": "shortest distance across 2.03 Å (O–Mg, the film's atom first); contacts within 1.17 times their covalent radii and 0.7 Å of both atoms' shortest: O–Mg 3.0 per nm² at 2.03–2.07 Å, In–O 3.0 per nm² at 2.06–2.12 Å", "structure": {"cell_A": [[5.145, 0.0, 0.0], [-1.734, 12.921, 0.0], [0.0, 0.0, 56.0]], "symbols": "O Mg O Ge O Mg O O Ge O O Ge O O Mg O Ge O Mg O O Mg O Ge O Mg O O Ge O O Ge O O Mg O Ge O Mg O O Mg O Ge O Mg O O Ge O O Ge O O Mg O Ge O Mg O O Mg O Ge O Mg O O Ge O O Ge O O Mg O Ge O Mg O O Mg O Ge O Mg O O Ge O O Ge O O Mg O Ge O Mg O O Mg O Ge O Mg O O Ge O O Ge O O Mg O Ge O Mg O In O O Ge Ge O O O O O In In O O Ge Ge O O O O O In In O O Ge Ge O O O O O In In O O Ge Ge O O O O O In In O O Ge Ge O O O O O In In O O Ge Ge O O O O O In In O O Ge Ge O O O O O In In O O Ge Ge O O O O O In In O O Ge Ge O O O O O In In O O Ge Ge O O O O O In", "substrate_atoms": 120, "positions_from_the_learned_potential_A": [[3.57, 6.32, 7.46], [3.73, 1.53, 8.11], [2.98, 3.43, 8.09], [3.66, 4.98, 8.48], [2.01, 1.02, 8.82], [1.35, 2.86, 9.24], [0.24, 4.7, 9.06], [4.75, 1.97, 9.75], [1.08, 6.11, 9.84], [2.77, 5.46, 10.04], [2.3, 2.82, 11.06], [3.99, 2.24, 11.25], [-0.5, 12.86, 11.38], [-0.29, 3.66, 11.93], [3.81, 5.56, 12.0], [3.89, 0.99, 12.45], [1.4, 3.4, 12.5], [2.15, 4.87, 12.91], [2.13, 0.2, 13.21], [1.31, 2.1, 13.64], [-0.5, 5.88, 13.96], [4.7, 1.31, 14.39], [3.81, 3.11, 14.69], [-0.59, 4.58, 15.12], [2.94, 0.52, 15.13], [2.13, 2.4, 15.54], [1.11, 4.31, 15.68], [0.44, 1.5, 16.2], [1.98, 5.74, 16.35], [3.69, 5.17, 16.59], [3.14, 2.42, 17.45], [4.84, 1.85, 17.7], [1.23, 6.09, 17.85], [0.57, 3.29, 18.37], [-0.45, 5.2, 18.51], [4.75, 0.62, 18.92], [2.27, 3.01, 18.93], [3.02, 4.49, 19.36], [2.13, 6.28, 19.66], [2.17, 1.72, 20.09], [0.37, 5.5, 20.41], [0.42, 0.93, 20.84], [4.67, 2.73, 21.08], [0.29, 4.18, 21.54], [3.79, 0.13, 21.61], [2.99, 2.03, 22.0], [1.98, 3.94, 22.12], [1.31, 1.13, 22.68], [2.86, 5.36, 22.83], [-0.59, 4.77, 22.99], [4.04, 2.13, 23.86], [0.55, 1.43, 24.19], [2.17, 5.59, 24.37], [1.42, 2.88, 24.88], [0.4, 4.8, 24.8], [0.43, 0.13, 25.32], [3.15, 2.74, 25.33], [3.95, 4.15, 25.86], [3.32, 6.0, 26.22], [3.4, 1.43, 26.4], [2.7, 12.78, 7.46], [2.87, 7.99, 8.11], [2.11, 9.89, 8.09], [2.79, 11.44, 8.48], [1.15, 7.48, 8.82], [0.49, 9.32, 9.24], [-0.63, 11.16, 9.06], [3.89, 8.43, 9.75], [0.21, 12.57, 9.84], [1.9, 11.92, 10.04], [1.43, 9.28, 11.06], [3.12, 8.7, 11.25], [0.36, 6.4, 11.38], [-1.16, 10.12, 11.93], [2.94, 12.02, 12.0], [3.02, 7.45, 12.45], [0.53, 9.87, 12.5], [1.28, 11.33, 12.91], [1.26, 6.66, 13.21], [0.44, 8.56, 13.64], [-1.36, 12.34, 13.96], [3.83, 7.77, 14.39], [2.94, 9.57, 14.69], [-1.46, 11.04, 15.12], [2.08, 6.98, 15.13], [1.26, 8.86, 15.54], [0.25, 10.77, 15.68], [-0.42, 7.96, 16.2], [1.12, 12.2, 16.35], [2.82, 11.63, 16.59], [2.27, 8.88, 17.45], [3.97, 8.31, 17.7], [0.37, 12.55, 17.85], [-0.3, 9.75, 18.37], [-1.31, 11.66, 18.51], [3.88, 7.08, 18.92], [1.4, 9.48, 18.93], [2.15, 10.95, 19.36], [1.26, 12.74, 19.66], [1.31, 8.18, 20.09], [-0.5, 11.96, 20.41], [-0.45, 7.4, 20.84], [3.78, 9.19, 21.1], [-0.62, 10.66, 21.55], [2.94, 6.6, 21.61], [2.13, 8.49, 22.02], [1.06, 10.41, 22.15], [0.44, 7.67, 22.64], [1.93, 11.83, 22.83], [3.62, 11.23, 23.0], [3.13, 8.55, 23.96], [-0.3, 7.96, 24.15], [1.18, 12.11, 24.35], [0.52, 9.37, 24.97], [-0.58, 11.24, 24.81], [-0.33, 6.62, 25.19], [2.25, 9.06, 25.48], [3.0, 10.56, 25.83], [2.07, 12.35, 26.15], [2.08, 7.57, 26.37], [4.42, 1.33, 48.33], [0.77, 2.72, 48.54], [1.19, 12.85, 48.54], [0.2, 12.45, 47.13], [1.76, 3.12, 47.13], [2.7, 4.56, 47.54], [0.55, 0.6, 46.82], [3.15, 2.06, 46.82], [1.19, 12.47, 45.66], [0.77, 3.11, 45.65], [4.42, 1.33, 45.25], [0.13, 4.56, 44.28], [3.33, 12.7, 44.01], [3.78, 2.88, 44.01], [2.73, 2.82, 42.6], [-0.76, 12.75, 42.6], [1.85, 1.33, 42.61], [1.39, 3.97, 42.6], [0.58, 11.61, 42.6], [3.74, 2.89, 41.16], [3.37, 12.69, 41.16], [0.13, 4.56, 40.94], [4.42, 1.33, 39.91], [0.81, 3.0, 39.7], [1.15, 12.58, 39.7], [0.14, 12.52, 38.25], [1.82, 3.06, 38.25], [2.7, 4.56, 38.26], [0.54, 0.74, 38.25], [3.16, 1.92, 38.25], [1.15, 12.58, 36.81], [0.81, 3.0, 36.81], [4.42, 1.33, 36.59], [0.13, 4.56, 35.57], [3.37, 12.69, 35.35], [3.74, 2.89, 35.35], [2.73, 2.82, 33.9], [-0.76, 12.75, 33.91], [1.85, 1.33, 33.91], [1.39, 3.97, 33.9], [0.58, 11.61, 33.9], [3.79, 2.85, 32.49], [3.37, 12.69, 32.47], [0.13, 4.55, 32.23], [4.49, 1.3, 31.21], [0.84, 3.09, 30.88], [1.2, 12.5, 30.9], [0.28, 12.41, 29.38], [1.86, 3.14, 29.43], [-0.69, 10.97, 29.15], [0.66, 0.66, 29.55], [3.22, 2.0, 29.64], [1.43, 12.53, 28.07], [0.93, 2.94, 27.97], [4.55, 1.56, 28.11], [0.98, 7.79, 48.33], [2.48, 9.18, 48.54], [-0.52, 6.39, 48.54], [3.64, 5.99, 47.13], [3.46, 9.58, 47.13], [-0.74, 11.02, 47.54], [2.26, 7.06, 46.82], [-0.29, 8.52, 46.82], [-0.51, 6.01, 45.66], [2.48, 9.57, 45.65], [0.98, 7.79, 45.25], [1.84, 11.02, 44.28], [1.63, 6.24, 44.01], [0.34, 9.34, 44.01], [-0.71, 9.29, 42.6], [2.68, 6.29, 42.6], [3.55, 7.79, 42.61], [3.09, 10.43, 42.6], [4.02, 5.15, 42.6], [0.3, 9.35, 41.16], [1.66, 6.23, 41.16], [1.84, 11.02, 40.94], [0.98, 7.79, 39.91], [2.52, 9.46, 39.7], [-0.55, 6.12, 39.7], [3.58, 6.05, 38.25], [3.53, 9.52, 38.25], [-0.74, 11.02, 38.26], [2.24, 7.2, 38.25], [-0.27, 8.38, 38.25], [-0.55, 6.12, 36.81], [2.52, 9.46, 36.81], [0.98, 7.79, 36.59], [1.84, 11.02, 35.57], [1.66, 6.23, 35.35], [0.3, 9.35, 35.35], [-0.71, 9.29, 33.9], [2.68, 6.29, 33.91], [3.55, 7.79, 33.91], [3.09, 10.43, 33.9], [4.02, 5.15, 33.9], [0.3, 9.36, 32.48], [1.63, 6.24, 32.49], [1.83, 11.03, 32.25], [0.93, 7.8, 31.26], [2.52, 9.5, 31.02], [-0.55, 6.05, 30.91], [3.59, 6.1, 29.48], [3.39, 9.62, 29.49], [2.83, 4.56, 29.09], [2.09, 7.03, 29.66], [-0.46, 8.38, 29.64], [-0.74, 6.4, 27.93], [2.21, 9.46, 28.24], [0.89, 7.81, 28.11]], "relaxed_positions_A": [[3.57, 6.32, 7.46], [3.73, 1.53, 8.11], [2.98, 3.43, 8.09], [3.66, 4.98, 8.48], [2.01, 1.02, 8.82], [1.35, 2.86, 9.24], [0.24, 4.7, 9.06], [4.75, 1.97, 9.75], [1.08, 6.11, 9.84], [2.77, 5.46, 10.04], [2.3, 2.82, 11.06], [3.99, 2.24, 11.25], [-0.5, 12.86, 11.38], [-0.29, 3.66, 11.93], [3.81, 5.56, 12.0], [3.89, 0.99, 12.45], [1.4, 3.4, 12.5], [2.15, 4.87, 12.91], [2.13, 0.2, 13.21], [1.31, 2.1, 13.64], [-0.5, 5.88, 13.96], [4.7, 1.31, 14.39], [3.81, 3.11, 14.69], [-0.59, 4.58, 15.12], [2.94, 0.52, 15.13], [2.13, 2.4, 15.54], [1.11, 4.31, 15.68], [0.44, 1.5, 16.2], [1.98, 5.74, 16.35], [3.69, 5.17, 16.59], [3.14, 2.42, 17.45], [4.84, 1.85, 17.7], [1.23, 6.09, 17.85], [0.57, 3.29, 18.37], [-0.45, 5.2, 18.51], [4.75, 0.62, 18.92], [2.27, 3.01, 18.93], [3.02, 4.49, 19.36], [2.13, 6.28, 19.66], [2.17, 1.72, 20.09], [0.37, 5.5, 20.41], [0.42, 0.93, 20.84], [4.68, 2.72, 21.09], [0.29, 4.18, 21.54], [3.79, 0.13, 21.61], [2.99, 2.03, 22.0], [1.98, 3.93, 22.13], [1.31, 1.13, 22.68], [2.86, 5.35, 22.83], [-0.58, 4.77, 22.99], [4.04, 2.12, 23.86], [0.55, 1.43, 24.19], [2.18, 5.59, 24.38], [1.42, 2.88, 24.88], [0.41, 4.8, 24.8], [0.43, 0.13, 25.33], [3.15, 2.74, 25.33], [3.96, 4.14, 25.87], [3.32, 5.99, 26.23], [3.39, 1.43, 26.41], [2.7, 12.78, 7.46], [2.87, 7.99, 8.11], [2.11, 9.89, 8.09], [2.79, 11.44, 8.48], [1.15, 7.48, 8.82], [0.49, 9.32, 9.24], [-0.63, 11.16, 9.06], [3.89, 8.43, 9.75], [0.21, 12.57, 9.84], [1.9, 11.92, 10.04], [1.43, 9.28, 11.06], [3.12, 8.7, 11.25], [0.36, 6.4, 11.38], [-1.16, 10.12, 11.93], [2.94, 12.02, 12.0], [3.02, 7.45, 12.45], [0.53, 9.87, 12.5], [1.28, 11.33, 12.91], [1.26, 6.66, 13.21], [0.44, 8.56, 13.64], [-1.36, 12.34, 13.96], [3.83, 7.77, 14.39], [2.94, 9.57, 14.69], [-1.46, 11.04, 15.12], [2.08, 6.98, 15.13], [1.26, 8.86, 15.54], [0.25, 10.77, 15.68], [-0.42, 7.96, 16.2], [1.12, 12.2, 16.35], [2.82, 11.63, 16.59], [2.27, 8.88, 17.45], [3.97, 8.31, 17.7], [0.37, 12.55, 17.85], [-0.3, 9.75, 18.37], [-1.31, 11.66, 18.51], [3.88, 7.08, 18.92], [1.4, 9.48, 18.93], [2.15, 10.95, 19.36], [1.26, 12.74, 19.66], [1.31, 8.18, 20.09], [-0.5, 11.96, 20.41], [-0.45, 7.4, 20.84], [3.78, 9.19, 21.11], [-0.62, 10.66, 21.55], [2.94, 6.6, 21.62], [2.13, 8.49, 22.01], [1.06, 10.4, 22.16], [0.44, 7.67, 22.64], [1.93, 11.83, 22.83], [3.62, 11.23, 23.0], [3.13, 8.54, 23.96], [-0.3, 7.96, 24.15], [1.18, 12.11, 24.36], [0.52, 9.37, 24.97], [-0.58, 11.24, 24.81], [-0.33, 6.62, 25.2], [2.25, 9.06, 25.48], [3.01, 10.55, 25.83], [2.07, 12.35, 26.16], [2.1, 7.58, 26.38], [4.42, 1.33, 48.32], [0.77, 2.72, 48.54], [1.19, 12.85, 48.54], [0.21, 12.46, 47.13], [1.76, 3.12, 47.13], [2.7, 4.56, 47.54], [0.55, 0.6, 46.81], [3.15, 2.06, 46.82], [1.19, 12.47, 45.66], [0.78, 3.11, 45.65], [4.42, 1.33, 45.25], [0.13, 4.56, 44.28], [3.33, 12.7, 44.01], [3.78, 2.88, 44.01], [2.73, 2.83, 42.6], [-0.76, 12.75, 42.6], [1.85, 1.33, 42.61], [1.39, 3.97, 42.6], [0.58, 11.62, 42.6], [3.74, 2.89, 41.16], [3.37, 12.69, 41.16], [0.13, 4.56, 40.94], [4.42, 1.33, 39.91], [0.81, 3.0, 39.7], [1.15, 12.58, 39.69], [0.14, 12.52, 38.25], [1.83, 3.06, 38.25], [2.7, 4.56, 38.26], [0.54, 0.74, 38.25], [3.17, 1.92, 38.25], [1.15, 12.58, 36.81], [0.81, 3.0, 36.81], [4.42, 1.33, 36.59], [0.13, 4.56, 35.56], [3.37, 12.69, 35.35], [3.74, 2.89, 35.34], [2.73, 2.83, 33.9], [-0.76, 12.75, 33.9], [1.85, 1.33, 33.91], [1.39, 3.97, 33.9], [0.58, 11.62, 33.9], [3.79, 2.85, 32.49], [3.37, 12.69, 32.47], [0.13, 4.55, 32.23], [4.49, 1.3, 31.21], [0.85, 3.09, 30.9], [1.2, 12.5, 30.91], [0.29, 12.41, 29.39], [1.86, 3.13, 29.44], [-0.69, 10.98, 29.16], [0.66, 0.66, 29.55], [3.22, 2.0, 29.64], [1.44, 12.52, 28.08], [0.93, 2.95, 27.98], [4.55, 1.56, 28.1], [0.98, 7.79, 48.32], [2.48, 9.18, 48.54], [-0.52, 6.39, 48.54], [3.64, 6.0, 47.13], [3.47, 9.58, 47.13], [-0.74, 11.02, 47.54], [2.26, 7.06, 46.81], [-0.29, 8.52, 46.82], [-0.51, 6.01, 45.66], [2.48, 9.57, 45.65], [0.98, 7.79, 45.25], [1.84, 11.02, 44.28], [1.63, 6.24, 44.01], [0.34, 9.34, 44.01], [-0.71, 9.29, 42.6], [2.68, 6.29, 42.6], [3.55, 7.79, 42.61], [3.1, 10.43, 42.6], [4.02, 5.15, 42.6], [0.3, 9.35, 41.16], [1.67, 6.23, 41.16], [1.84, 11.02, 40.94], [0.98, 7.79, 39.91], [2.52, 9.46, 39.7], [-0.55, 6.12, 39.69], [3.58, 6.06, 38.25], [3.53, 9.52, 38.25], [-0.74, 11.02, 38.26], [2.24, 7.2, 38.25], [-0.27, 8.38, 38.25], [-0.55, 6.12, 36.81], [2.52, 9.46, 36.81], [0.99, 7.79, 36.59], [1.84, 11.02, 35.56], [1.67, 6.23, 35.35], [0.3, 9.35, 35.34], [-0.71, 9.29, 33.9], [2.68, 6.29, 33.9], [3.55, 7.79, 33.91], [3.1, 10.43, 33.9], [4.02, 5.15, 33.9], [0.3, 9.36, 32.48], [1.63, 6.25, 32.49], [1.83, 11.03, 32.25], [0.94, 7.81, 31.25], [2.54, 9.5, 31.03], [-0.56, 6.05, 30.92], [3.58, 6.09, 29.48], [3.4, 9.63, 29.49], [2.84, 4.55, 29.09], [2.09, 7.03, 29.65], [-0.45, 8.39, 29.65], [-0.73, 6.4, 27.94], [2.2, 9.48, 28.25], [0.89, 7.82, 28.1]], "largest_force_eV_per_A": 0.05}, "run_times": ["structure search with the learned potential PET-MAD and D3 (230 atoms): 598 s on 16 vCPUs (AMD EPYC).", "r²SCAN+rVV10 potentials and edges of a bulk crystal in our DFT code, 2 runs (11 to 20 atoms): 6 to 7 s each on 16 vCPUs (AMD EPYC).", "HSE06 band edges of a bulk crystal in our DFT code, 2 runs (11 to 20 atoms): 10 to 14 s each on 16 vCPUs (AMD EPYC, Intel Xeon).", "r²SCAN+rVV10 relaxation of a slab in our DFT code, 3 runs (110 to 230 atoms): 68 to 331 s each on 16 vCPUs (AMD EPYC, Intel Xeon).", "r²SCAN+rVV10 single point of a slab in our DFT code, 3 runs (110 to 230 atoms): 67 to 294 s each on 16 vCPUs (Intel Xeon)."]}